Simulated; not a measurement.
{"series": "Ordered monolayers: R–PO(OH)₂ → RPO₃H* + ½ H₂; bare WC(0001), ending in W; 4.55 molecules per nm²", "what_changes": "the tail", "about": "These values are gathered from the members' own records, and the series may have further members that aren't given here. A pair of members is compared in the methods that have both. The methods disagree on it if two put it in opposite orders, each by more than any stated margin, and it's otherwise too close to tell if one is within that margin. Signs are counted likewise. A percentage is null where the mean size is within the margin. Agreement between methods doesn't show that they're right.", "quantities": [{"quantity": "the energy of the equation, per molecule, in eV", "methods_and_checks": ["Plane-wave PAW DFT in VASP 6.6.1, at 0 K with no vibrations. rev-vdW-DF2 relaxed the structures, and r²SCAN+rVV10, optB88-vdW and BEEF-vdW are single points on those. These calculations missed our marks against measured monolayers, as their changes of work function are off by 69 to 87%, mostly too negative, and their energies are unchecked. A second, harder search of 55 random layers found a packing over 0.1 eV lower for 3 of them, by up to 0.3 eV (16%). It moved their changes of work function, which depend strongly on the packing, by about 0.14 eV (12%) on average, and by up to 1.6 eV."], "members": [{"member": "R = butyl", "rev-vdW-DF2": -3.18, "r²SCAN+rVV10": -3.25, "optB88-vdW": -3.41, "BEEF-vdW": -2.58}, {"member": "R = phenyl", "rev-vdW-DF2": -3.35, "r²SCAN+rVV10": -3.44, "optB88-vdW": -3.59, "BEEF-vdW": -2.69}, {"member": "R = octyl", "rev-vdW-DF2": -3.51, "r²SCAN+rVV10": -3.6, "optB88-vdW": -3.89, "BEEF-vdW": -2.82}, {"member": "R = dodecyl", "rev-vdW-DF2": -3.86, "r²SCAN+rVV10": -3.96, "optB88-vdW": -4.38, "BEEF-vdW": -3.09}, {"member": "R = octadecyl", "rev-vdW-DF2": -4.38, "r²SCAN+rVV10": -4.49, "optB88-vdW": -5.12, "BEEF-vdW": -3.47}], "agreement": {"margin": 0.1, "all methods": {"on_each_member's_sign": {"agree": 5, "disagree": 0}, "on_each_pair's_order": {"agree": 10, "disagree": 0}}, "r²SCAN+rVV10 against rev-vdW-DF2": {"on_each_member's_sign": {"agree": 5, "disagree": 0}, "on_each_pair's_order": {"agree": 10, "disagree": 0}, "mean_difference": -0.092, "mean_absolute_difference_as_percent_of_the_mean_size": 2.5, "mean_absolute_difference_in_changes_between_members_as_percent_of_their_mean_size": 3.1}, "optB88-vdW against rev-vdW-DF2": {"on_each_member's_sign": {"agree": 5, "disagree": 0}, "on_each_pair's_order": {"agree": 10, "disagree": 0}, "mean_difference": -0.422, "mean_absolute_difference_as_percent_of_the_mean_size": 11.5, "mean_absolute_difference_in_changes_between_members_as_percent_of_their_mean_size": 44.7}, "BEEF-vdW against rev-vdW-DF2": {"on_each_member's_sign": {"agree": 5, "disagree": 0}, "on_each_pair's_order": {"agree": 10, "disagree": 0}, "mean_difference": 0.726, "mean_absolute_difference_as_percent_of_the_mean_size": 19.9, "mean_absolute_difference_in_changes_between_members_as_percent_of_their_mean_size": 25.1}}}, {"quantity": "the change of work function, in eV", "methods_and_checks": ["Plane-wave PAW DFT in VASP 6.6.1, at 0 K with no vibrations. rev-vdW-DF2 relaxed the structures, and r²SCAN+rVV10, optB88-vdW and BEEF-vdW are single points on those. These calculations missed our marks against measured monolayers, as their changes of work function are off by 69 to 87%, mostly too negative, and their energies are unchecked. A second, harder search of 55 random layers found a packing over 0.1 eV lower for 3 of them, by up to 0.3 eV (16%). It moved their changes of work function, which depend strongly on the packing, by about 0.14 eV (12%) on average, and by up to 1.6 eV."], "members": [{"member": "R = butyl", "rev-vdW-DF2": -2.92, "r²SCAN+rVV10": -3.08, "optB88-vdW": -2.89, "BEEF-vdW": -2.81}, {"member": "R = phenyl", "rev-vdW-DF2": -2.93, "r²SCAN+rVV10": -3.11, "optB88-vdW": -2.9, "BEEF-vdW": -2.83}, {"member": "R = octyl", "rev-vdW-DF2": -2.9, "r²SCAN+rVV10": -3.06, "optB88-vdW": -2.88, "BEEF-vdW": -2.79}, {"member": "R = dodecyl", "rev-vdW-DF2": -2.88, "r²SCAN+rVV10": -3.05, "optB88-vdW": -2.84, "BEEF-vdW": -2.77}, {"member": "R = octadecyl", "rev-vdW-DF2": -2.9, "r²SCAN+rVV10": -3.05, "optB88-vdW": -2.86, "BEEF-vdW": -2.79}], "agreement": {"margin": 0.3, "all methods": {"on_each_member's_sign": {"agree": 5, "disagree": 0}, "on_each_pair's_order": {"agree": 0, "disagree": 0, "too_close_to_tell": 10}}, "r²SCAN+rVV10 against rev-vdW-DF2": {"on_each_member's_sign": {"agree": 5, "disagree": 0}, "on_each_pair's_order": {"agree": 0, "disagree": 0, "too_close_to_tell": 10}, "mean_difference": -0.164, "mean_absolute_difference_as_percent_of_the_mean_size": 5.6, "mean_absolute_difference_in_changes_between_members_as_percent_of_their_mean_size": null}, "optB88-vdW against rev-vdW-DF2": {"on_each_member's_sign": {"agree": 5, "disagree": 0}, "on_each_pair's_order": {"agree": 0, "disagree": 0, "too_close_to_tell": 10}, "mean_difference": 0.032, "mean_absolute_difference_as_percent_of_the_mean_size": 1.1, "mean_absolute_difference_in_changes_between_members_as_percent_of_their_mean_size": null}, "BEEF-vdW against rev-vdW-DF2": {"on_each_member's_sign": {"agree": 5, "disagree": 0}, "on_each_pair's_order": {"agree": 0, "disagree": 0, "too_close_to_tell": 10}, "mean_difference": 0.108, "mean_absolute_difference_as_percent_of_the_mean_size": 3.7, "mean_absolute_difference_in_changes_between_members_as_percent_of_their_mean_size": null}}}]}